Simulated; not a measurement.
{"reaction": "MoOF4 + SiH3 → MoOF3 + SiH3F", "what": "Abstraction in the gas: SiH3 takes F from Mo.", "about": "One reaction of two uncharged molecules in the gas. The first is a precursor for atomic layer or chemical vapour deposition, a fragment of one or the product of its earlier exchanges, and the other a co-reactant, etchant, by-product or radical that it may meet. Such reactions run where doses overlap, and are only analogues of those on a surface. The reaction was listed by rule, so the same pair may react faster in another way, and its molecules may never have been made. Each is taken as a monomer, though some, such as BH3 and many of Al's, dimerise. Formulas show which atoms are joined, and no multiple bonds.", "method": {"program": "PySCF 2.15.1, in Gaussian basis sets with density fitting. Elements beyond Kr have scalar-relativistic core potentials, and lighter ones no relativity.", "search": "The learned potential OrbMol-v2 searched each molecule's shapes, conformers and spins. It sought the path from random guesses with the bonds half made, and by drawing the free molecules together, and followed each saddle down on both sides. Isomers of one complex are taken to interconvert freely.", "structures": "The lowest few forms of each molecule and the lowest path's saddles were relaxed in ωB97X-D3(BJ), in def2-TZVP with def2-SVP on C and H. So were that path's intermediates, and the reactants' complex and the deepest one where the potential binds them by over 34 kJ/mol, in one whole spin. That functional also gave the harmonic vibrations (by finite differences), the dipoles, the Mayer bond orders and the Hirshfeld charges, whose free atoms are spherical, spin-restricted Hartree–Fock ones.", "energies": "Single points on those structures in def2-TZVPD, with no counterpoise correction. ωB97M-V is the main method, and each molecule has the spin that is lowest in it. Open shells are unrestricted, and so is a singlet saddle, pair's complex or molecule with a partly filled d shell, where ωB97X-D3(BJ) finds that lower. Those states were tested for stability only in that functional, from which the others start. The d⁰ molecules of Cr, Ru and Os were tested too, unless a doubt says otherwise, but are taken as open shells only where all four functionals prefer that by 8 kJ/mol or more, since exact exchange favours it. Other singlet molecules are restricted and untested. r²SCAN has no exact exchange, and usually puts barriers too low. Spin–orbit coupling is left out, but for the levels of free O, OH and halogen atoms, which are from separate first-order PBE0 runs in our DFT code.", "CCSD(T)": "On restricted Hartree–Fock orbitals with a frozen core, in def2-TZVPP, plus MP2's change on going to def2-QZVPP. It isn't extrapolated to a complete basis. Transition metals' outer s and p shells, and the d shells of Ga to Br and In to I, are correlated in these valence bases with no counterpoise correction, which overbinds their saddles and complexes (by up to 26 kJ/mol, or 39%, in a few tests in MP2).", "thermal_terms": "Ideal gases at 1 bar, of rigid rotors with unscaled harmonic vibrations, each in one conformer. The entropy of modes under about 100 cm⁻¹ is damped by Grimme's formula. All the methods share these terms."}, "known_errors": ["Against measurements on small molecules, ωB97M-V missed three of our five marks. Its reaction enthalpies are off by 7 kJ/mol on average (8%) in 27 cases with no transition metal, which passed, and by 20 (24%) in 14 with one, which missed. Its 16 rates of abstraction are off threefold on average, which passed. Its 12 other rates are off twentyfold, and their changes between like cases by 106%, which missed. The worst are its only two of transition metals: Ti(NMe2)4 with NH3 is ten million times too slow, for no known reason, and Fe(CO)4 with H2, which changes spin, 20,000 times too fast. Its 20 activation energies are off by 7 kJ/mol (42%), which missed. In that order CCSD(T), which lacks that Ti case, is off by 6%, 16%, elevenfold, eightfold and 21%. Four more cases have no calculated rate. Nearly all the rates are of silanes and germanes, and none is of Mo, W, Ru, Rh or Ir, nor of an exchange between centres, a silylation, an addition to an oxo or a transfer of O.", "In 47 random cases with a rate, most of them small, a separate search from other random starts gave one over ten times higher in 1 (2%), by 300,000 times, and over ten times lower in 2.", "DFT refines only the potential's lowest saddle for a stage, unless that fails. "], "molecules": {"MoOF4": {"spin": "singlet", "reacting_bonds": ["Mo–F 1.84 Å, order 0.90"], "charges_e": ["Mo +1.13"], "dipole_D": 0.24, "symmetry_number": 4}, "SiH3": {"spin": "doublet", "dipole_D": 0.01, "symmetry_number": 3}, "MoOF3": {"spin": "doublet", "charges_e": ["Mo +1.05"], "dipole_D": 1.41, "symmetry_number": 1}, "SiH3F": {"spin": "singlet", "reacting_bonds": ["Si–F 1.61 Å, order 1.06"], "charges_e": ["Si +0.43"], "dipole_D": 1.32, "symmetry_number": 3}}, "reaction_enthalpy_at_298_K_kJ_mol": {"ωB97M-V": -215.0, "PW6B95-D3(BJ)": -201.6, "PBE0-D3(BJ)": -183.8, "r²SCAN-D4": -140.2, "CCSD(T)": -200.8, "range": "74.8 kJ/mol, 40% of their mean size", "signs": "agree"}, "of_which_zero_point_kJ_mol": 5.8, "reaction_entropy_at_298_K_J_mol_K": 35.0, "ωB97M-V_reaction_free_energy_at_1_bar_kJ_mol": {"100 °C": -227.7, "200 °C": -230.5, "300 °C": -233.2, "400 °C": -235.7}, "paths": [{"whole_spin": "doublet", "tries": 80, "path": "The lowest found, which DFT didn't confirm whole, so it has no rate. A lower one may exist.", "stages": [{"no_saddle_in_DFT": "On the potential the free reactants can fall together into the products' complex with no barrier. ωB97X-D3(BJ) single points at 16 places on that approach, from +2 to -286 kJ/mol over those molecules in their lowest spins, rise by 16 kJ/mol, so there may be a barrier of up to about that, but a search from their top found no saddle of this reaction."}], "lowest_complexes_found": [{"what": "the products' complex", "enthalpy_over_the_free_reactants_at_298_K_kJ_mol": {"ωB97M-V": -274.1, "PW6B95-D3(BJ)": -258.3, "PBE0-D3(BJ)": -237.0, "r²SCAN-D4": -199.4, "range": "74.7 kJ/mol, 31% of their mean size", "signs": "agree"}, "entropy_at_298_K_J_mol_K": -121.3, "parting": ["Mo–F 2.24 Å, order 0.20"], "forming": ["Si–F 1.67 Å, order 0.81"], "charge_on_the_first_reactants_atoms_e": -0.29, "spin_on_them": 1.0}, {"what": "the reactants' complex", "enthalpy_over_the_free_reactants_at_298_K_kJ_mol": {"ωB97M-V": -10.4, "PW6B95-D3(BJ)": -19.9, "PBE0-D3(BJ)": -18.6, "r²SCAN-D4": -18.2, "range": "9.5 kJ/mol, 57% of their mean size", "signs": "agree"}, "entropy_at_298_K_J_mol_K": -112.9, "parting": ["Mo–F 1.85 Å, order 0.90"], "forming": ["Si–F 3.20 Å, order 0.00"], "other_bonds_between_the_two": ["Mo–Si 3.16 Å, order 0.29"], "charge_on_the_first_reactants_atoms_e": -0.11, "spin_on_them": 0.24}]}], "run_times": ["search over shapes, conformers and spins, with the learned potential OrbMol-v2, 4 runs (4 to 6 atoms): 12 to 22 s each on 4 vCPUs (AMD EPYC, Intel Xeon).", "ωB97X-D3(BJ) relaxations and vibrations, and single points in four functionals, in PySCF (6 atoms): 175 s on 8 vCPUs (AMD EPYC).", "ωB97X-D3(BJ) relaxations and vibrations, and single points in four functionals, in PySCF, 2 runs (4 to 5 atoms): 22 to 30 s each on 4 vCPUs (AMD EPYC).", "ωB97X-D3(BJ) relaxations and vibrations, and single points in four functionals, in PySCF (5 atoms): 422 s on 16 vCPUs (AMD EPYC).", "search for a reaction's path, with the learned potential OrbMol-v2 (10 atoms): 222 s on 16 vCPUs (AMD EPYC).", "ωB97X-D3(BJ) single points along a path, and a saddle search from its top, in PySCF (10 atoms): 3,103 s on 8 vCPUs (AMD EPYC).", "ωB97X-D3(BJ) relaxation of a complex, its vibrations, and single points in four functionals, in PySCF, 2 runs (10 atoms): 1,041 to 1,510 s each on 8 vCPUs (AMD EPYC).", "CCSD(T) in a triple-zeta basis, and MP2 in that and a quadruple-zeta one, in PySCF, 2 runs (5 to 6 atoms): 485 to 1,350 s each on 8 vCPUs (AMD EPYC).", "CCSD(T) in a triple-zeta basis, and MP2 in that and a quadruple-zeta one, in PySCF, 2 runs (4 to 5 atoms): 16 to 18 s each on 4 vCPUs (AMD EPYC)."]}